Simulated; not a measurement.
{"material": "F-43m CuI(110) on Fm-3m Ar(110)", "family": "junctions of semiconductors and insulators", "design": {"substrate": "Ar", "film": "CuI", "fit": 1}, "method": "One abrupt interface between two stoichiometric slabs in vacuum, at 0 K, with the film strained to the substrate. Indices are on the axes of each space group's standard setting. Each crystal was relaxed beforehand in r²SCAN+rVV10 in VASP. The learned potential PET-MAD ranked its faces and endings, and with D3 chose the arrangement, and but for magnetic metals and some other magnets set the film's thinning and inner displacements and each slab's far face, which DFT holds as they are. r²SCAN+rVV10 in our DFT code (PAW, 480 eV, dipole correction) relaxed up to 6 Å on each side of the interface, and the same atoms of each slab alone, for up to three pairs of endings. The values are those of the pair with the highest work of separation less the cost of its two cuts, which is the potential's less what the bare slabs gain in DFT. Band edges are those of the unstrained bulk crystals in HSE06, plus any spin–orbit shift from r²SCAN in VASP, lined up by the atoms' potentials in each slab's middle, and followed to the interface along any field there.", "check_against_measurements": {"summary": "The valence offsets were compared with published measurements on 103 pairs, whatever face was measured, and the conduction offsets on 40, many of them derived from measured gaps. They were 0.91 and 0.93 eV off (root mean square). Half of the valence offsets were within 0.38 eV, but 19 missed by over 1 eV, and the worst by 3.9 eV. Sorted afterwards, those with a face that is said to be made neutral by a partly filled plane, or with a warning of a field, did no better than predicting no change, and those with a gap of over 6 eV were about 1.2 eV off. The work and the dipole are unchecked. About a fifth of the library was added after this comparison: most of its magnets, ordered alloys and semimetals, every crystal of over 24 atoms, and those with Pr, Nd or a noble gas.", "properties": {"valence offset": {"bar": "missed, with a mean error in a change of 0.92 eV, against a bar of 0.35 and 1.76 for predicting no change", "least_change_taken_as_resolved": "0.95 eV"}, "conduction offset": {"bar": "missed, with a mean error in a change of 0.70 eV, against a bar of 0.35 and 1.42 for predicting no change", "least_change_taken_as_resolved": "0.95 eV"}}}, "known_limit": "Our DFT code often warns that a k-mesh, which is shifted off Γ, lacks the crystal's symmetry. For 107 bulk crystals with that warning, the HSE06 gaps were within 0.1 eV of VASP's. Its effect on the slabs is untested.", "warnings": ["Nothing tests how far the two crystals would react in time, or whether this interface could be grown. Other faces, endings or oxygen contents can give very different values."], "caution": "Some of these results are doubtful; see the notes after them.", "substrate": {"formula": "Ar", "space_group": "Fm-3m", "lattice_lengths_A": [5.176, 5.176, 5.176], "face": "(110)", "cells_in_the_ending": 1, "outer_planes_before_relaxing": "Ar, Ar at 1.8 Å", "hse06_gap_eV": 10.41, "r2scan_rvv10_gap_without_spin_orbit_coupling_eV": 9.53, "spin_orbit_coupling_included": false, "bare_ionisation_energy_eV": 10.9, "bare_electron_affinity_eV": 0.49}, "film": {"formula": "CuI", "space_group": "F-43m", "lattice_lengths_A": [5.985, 5.985, 5.985], "face": "(110)", "cells_in_the_ending": 1, "outer_planes_before_relaxing": "CuI, CuI at 2.1 Å", "on_the_relaxed_bare_face": "each element's outermost atom lies at a depth of 0.0 Å for I and 1.2 Å for Cu", "note": "The lattice lengths are the unstrained crystal's, and the bare levels the strained film's.", "hse06_gap_eV": 2.56, "r2scan_rvv10_gap_without_spin_orbit_coupling_eV": 1.67, "spin_orbit_coupling_included": true, "bare_ionisation_energy_eV": 5.43, "bare_electron_affinity_eV": 2.88}, "fit": "3 cells of CuI(110) on 4 of Ar(110), with [1-1-2] along [1-10], in 75.8 Å² and 94 atoms; the film is strained by −0.1% and −0.1% in the plane and +0.3% along its normal", "values": {"valence_offset_eV": 5.52, "conduction_offset_eV": -2.34, "work_of_separation_J_per_m2": 0.09, "shortest_distance_across_A": 3.86, "interface_dipole_eV": 0.05, "alignment": "straddling (type I), with the lower conduction edge in CuI and the higher valence edge in CuI"}, "standard_errors": {}, "definitions": {"valence_offset_eV": "The film's valence edge less the substrate's.", "conduction_offset_eV": "The film's conduction edge less the substrate's.", "work_of_separation_J_per_m2": "The energy to part the interface into two relaxed slabs, with the film still strained.", "shortest_distance_across_A": "The shortest distance between an atom of the substrate and one of the film.", "interface_dipole_eV": "How far joining raises the film's levels against the substrate's, from where a common vacuum level puts them."}, "search": ["the learned potential PET-MAD, with D3's dispersion, relaxed 32 placings, and has a work of separation of 0.10 J/m² for this one", "CuI ends, before relaxing and in one cell of its face, in CuI, CuI at 2.1 Å"], "other_endings": [], "bonding": "shortest distance across 3.86 Å (Cu–Ar, the film's atom first); contacts within 1.17 times their covalent radii and 0.7 Å of both atoms' shortest: none", "structure": {"cell_A": [[7.321, 0.0, 0.0], [0.0, 10.353, 0.0], [0.0, 0.0, 51.2]], "symbols": "Ar Ar Ar Ar Ar Ar Ar Ar Ar Ar Ar Ar Ar Ar Ar Ar Ar Ar Ar Ar Ar Ar Ar Ar Ar Ar Ar Ar Ar Ar Ar Ar Ar Ar Ar Ar Ar Ar Ar Ar Cu I Cu I Cu I Cu I Cu I Cu I Cu I Cu I Cu I Cu I Cu I Cu I Cu I Cu I Cu I Cu I Cu I Cu I Cu I Cu I Cu I Cu I Cu I Cu I Cu I Cu I Cu I", "substrate_atoms": 40, "positions_from_the_learned_potential_A": [[1.81, 2.59, 6.82], [7.31, 10.34, 8.75], [1.82, 2.58, 10.66], [0.0, 0.0, 12.65], [1.83, 2.59, 14.48], [0.0, 0.0, 16.31], [1.83, 2.59, 18.14], [7.3, 0.17, 20.21], [1.96, 2.49, 22.14], [5.82, 7.48, 25.32], [1.81, 7.76, 6.82], [7.31, 5.17, 8.75], [1.82, 7.76, 10.66], [0.0, 5.18, 12.65], [1.83, 7.76, 14.48], [0.0, 5.18, 16.31], [1.83, 7.76, 18.14], [0.18, 5.21, 19.97], [2.07, 7.44, 22.93], [6.44, 4.47, 23.23], [5.47, 2.59, 6.82], [3.65, 10.34, 8.75], [5.48, 2.58, 10.66], [3.66, 0.0, 12.65], [5.49, 2.59, 14.48], [3.66, 0.0, 16.31], [5.49, 2.59, 18.14], [3.58, 10.28, 20.08], [5.17, 1.05, 23.15], [0.99, 0.3, 24.88], [5.47, 7.76, 6.82], [3.65, 5.17, 8.75], [5.48, 7.76, 10.66], [3.66, 5.18, 12.65], [5.49, 7.76, 14.48], [3.66, 5.18, 16.31], [5.49, 7.76, 18.14], [3.83, 5.05, 20.45], [5.68, 7.83, 21.85], [3.36, 4.13, 25.05], [5.4, 2.78, 43.18], [7.24, 4.07, 44.38], [0.99, 3.35, 42.19], [1.1, 0.68, 42.05], [4.83, 3.21, 40.05], [7.27, 4.07, 39.93], [1.21, 3.18, 37.85], [1.21, 0.59, 37.85], [4.87, 3.18, 35.73], [7.31, 4.04, 35.73], [1.21, 3.18, 33.61], [1.21, 0.59, 33.61], [4.81, 3.19, 31.35], [7.25, 4.08, 31.55], [1.06, 3.54, 29.28], [1.11, 0.79, 29.41], [5.25, 2.6, 28.46], [7.05, 3.93, 27.16], [0.52, 6.23, 43.18], [2.36, 7.52, 44.38], [3.43, 6.81, 42.19], [3.54, 4.13, 42.05], [7.27, 6.66, 40.05], [2.39, 7.52, 39.93], [3.65, 6.63, 37.85], [3.65, 4.04, 37.85], [7.31, 6.63, 35.73], [2.43, 7.49, 35.73], [3.65, 6.63, 33.61], [3.65, 4.04, 33.61], [7.26, 6.65, 31.38], [2.37, 7.53, 31.55], [3.51, 7.02, 29.27], [3.54, 4.26, 29.42], [0.36, 6.05, 28.39], [2.18, 7.4, 27.16], [2.96, 9.69, 43.18], [4.8, 0.62, 44.38], [5.87, 10.26, 42.19], [5.98, 7.58, 42.05], [2.39, 10.11, 40.05], [4.83, 0.62, 39.93], [6.09, 10.08, 37.85], [6.09, 7.49, 37.85], [2.43, 10.08, 35.73], [4.87, 0.59, 35.73], [6.09, 10.08, 33.61], [6.09, 7.49, 33.61], [2.37, 10.1, 31.37], [4.81, 0.63, 31.55], [5.94, 0.09, 29.28], [6.0, 7.69, 29.42], [2.82, 9.51, 28.41], [4.62, 0.52, 27.17]], "relaxed_positions_A": [[1.81, 2.59, 6.82], [7.31, 10.34, 8.75], [1.82, 2.58, 10.66], [0.0, 0.0, 12.65], [1.83, 2.59, 14.48], [0.0, 0.0, 16.31], [1.83, 2.59, 18.14], [7.3, 0.17, 20.21], [1.96, 2.49, 22.14], [5.82, 7.48, 25.32], [1.81, 7.76, 6.82], [7.31, 5.17, 8.75], [1.82, 7.76, 10.66], [0.0, 5.18, 12.65], [1.83, 7.76, 14.48], [0.0, 5.18, 16.31], [1.83, 7.76, 18.14], [0.18, 5.21, 19.97], [2.07, 7.44, 22.93], [6.44, 4.47, 23.23], [5.47, 2.59, 6.82], [3.65, 10.34, 8.75], [5.48, 2.58, 10.66], [3.66, 0.0, 12.65], [5.49, 2.59, 14.48], [3.66, 0.0, 16.31], [5.49, 2.59, 18.14], [3.58, 10.28, 20.08], [5.17, 1.05, 23.15], [0.99, 0.3, 24.88], [5.47, 7.76, 6.82], [3.65, 5.17, 8.75], [5.48, 7.76, 10.66], [3.66, 5.18, 12.65], [5.49, 7.76, 14.48], [3.66, 5.18, 16.31], [5.49, 7.76, 18.14], [3.83, 5.05, 20.45], [5.68, 7.83, 21.85], [3.36, 4.13, 25.05], [5.4, 2.78, 43.18], [7.24, 4.07, 44.38], [0.99, 3.35, 42.19], [1.1, 0.68, 42.05], [4.83, 3.21, 40.05], [7.27, 4.07, 39.93], [1.21, 3.18, 37.85], [1.21, 0.59, 37.85], [4.87, 3.18, 35.73], [7.31, 4.04, 35.73], [1.21, 3.18, 33.61], [1.21, 0.59, 33.61], [4.81, 3.19, 31.35], [7.25, 4.08, 31.55], [1.06, 3.54, 29.28], [1.11, 0.79, 29.41], [5.25, 2.6, 28.46], [7.05, 3.93, 27.16], [0.52, 6.23, 43.18], [2.36, 7.52, 44.38], [3.43, 6.81, 42.19], [3.54, 4.13, 42.05], [7.27, 6.66, 40.05], [2.39, 7.52, 39.93], [3.65, 6.63, 37.85], [3.65, 4.04, 37.85], [7.31, 6.63, 35.73], [2.43, 7.49, 35.73], [3.65, 6.63, 33.61], [3.65, 4.04, 33.61], [7.26, 6.65, 31.38], [2.37, 7.53, 31.55], [3.51, 7.02, 29.27], [3.54, 4.26, 29.42], [0.36, 6.05, 28.39], [2.18, 7.4, 27.16], [2.96, 9.69, 43.18], [4.8, 0.62, 44.38], [5.87, 10.26, 42.19], [5.98, 7.58, 42.05], [2.39, 10.11, 40.05], [4.83, 0.62, 39.93], [6.09, 10.08, 37.85], [6.09, 7.49, 37.85], [2.43, 10.08, 35.73], [4.87, 0.59, 35.73], [6.09, 10.08, 33.61], [6.09, 7.49, 33.61], [2.37, 10.1, 31.37], [4.81, 0.63, 31.55], [5.94, 0.09, 29.28], [6.0, 7.69, 29.42], [2.82, 9.51, 28.41], [4.62, 0.52, 27.17]], "largest_force_eV_per_A": 0.063}, "notes_on_the_results": {"warnings": ["The joined cell has rearranged, moving an atom of Ar in Ar by 3.7 Å and an atom of Cu in CuI by 1.4 Å, and another search could end elsewhere.", "Alone, the slab of CuI has rearranged, moving an atom of Cu by 1.4 Å, much as in the joined cell. Its bare levels are that slab's, and the work is measured against it."]}, "run_times": ["structure search with the learned potential PET-MAD and D3 (94 atoms): 140 s on 16 vCPUs (AMD EPYC).", "r²SCAN+rVV10 potentials and edges of a bulk crystal in our DFT code, 2 runs (1 to 2 atoms): 9 to 13 s each on 16 vCPUs (Intel Xeon).", "HSE06 band edges of a bulk crystal in our DFT code, 2 runs (1 to 2 atoms): 5 to 7 s each on 16 vCPUs (AMD EPYC).", "r²SCAN+rVV10 relaxation of a slab in our DFT code, 3 runs (40 to 94 atoms): 27 to 79 s each on 16 vCPUs (Intel Xeon).", "r²SCAN+rVV10 single point of a slab in our DFT code, 3 runs (40 to 94 atoms): 24 to 134 s each on 16 vCPUs (Intel Xeon)."]}